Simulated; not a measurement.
{"formula": "Ca2PtSn3", "space_group": "Fmmm", "property": "Bader charges", "method": {"name": "r²SCAN, with Bader's analysis of the density", "program": "our DFT code", "known_error": "In our tests on over 100 crystals, our DFT code's and VASP's mean charges of an element differed by 0.01 e in the median, and by about 0.3 e at most, in perchlorates, where our DFT code's match a calculation with all the electrons."}, "notes": ["Sites are numbered by element in the order of the structure's list, and are given only where an element's atoms differ by 0.05 e or more.", "A Bader charge is not an oxidation state: in a salt it's usually smaller, and in an alloy it also counts how the atoms share the space.", "Our own script averages the atoms' charges, and gives any maximum of the density on a bond between two like atoms of a non-metal or metalloid to those atoms.", "Electrons between the atoms, as in an electride, count as an atom's unless the density has a maximum there.", "The values leave out spin–orbit coupling."], "structure": {"cell": {"a": 9.313, "b": 8.669, "c": 16.04}, "sites": [["Ca", "8f", 0.25, 0.25, 0.25], ["Ca", "8h", 0, 0.2399, 0], ["Pt", "8i", 0, 0, 0.1653], ["Sn", "8i", 0, 0, 0.3261], ["Sn", "16n", 0.2574, 0, 0.4133]], "relaxed_in": "r²SCAN", "starting_structure": "a guess, made by putting other elements into a known structure and scaling its cell"}, "values": {"mean_charges_e": {"Ca": 1.44, "Pt": -1.43, "Sn": -0.48}, "charges_of_unlike_sites_e": {"Sn1": -0.43, "Sn2": -0.51}, "mean_basin_volumes_Å3": {"Ca": 15.4, "Pt": 33.0, "Sn": 32.7}}, "ground_state": {"method": "r²SCAN", "program": "our DFT code", "energy_above_hull_meV_per_atom": 111, "magnetic_order": "none"}, "run_times": {"this_property": ["Our DFT code, r²SCAN single point with Bader charges (12 atoms, 252 k-points): 58 s on 4 vCPUs (Intel Xeon)."]}}